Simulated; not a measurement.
{"reaction": "RuOF4 + Si2H6 → RuO(SiH3)F3 + SiH3F", "what": "Silylation in the gas: F on Ru changes places with SiH3 on the Si of Si2H6.", "about": "One reaction of two uncharged molecules in the gas. The first is a precursor for atomic layer or chemical vapour deposition, a fragment of one or the product of its earlier exchanges, and the other a co-reactant, etchant, by-product or radical that it may meet. Such reactions run where doses overlap, and are only analogues of those on a surface. The reaction was listed by rule, so the same pair may react faster in another way, and its molecules may never have been made. Each is taken as a monomer, though some, such as BH3 and many of Al's, dimerise. Formulas show which atoms are joined, and no multiple bonds.", "method": {"program": "PySCF 2.15.1, in Gaussian basis sets with density fitting. Elements beyond Kr have scalar-relativistic core potentials, and lighter ones no relativity.", "search": "The learned potential OrbMol-v2 searched each molecule's shapes, conformers and spins. It sought the path from random guesses with the bonds half made, and by drawing the free molecules together, and followed each saddle down on both sides. Isomers of one complex are taken to interconvert freely.", "structures": "The lowest few forms of each molecule and the lowest path's saddles were relaxed in ωB97X-D3(BJ), in def2-TZVP with def2-SVP on C and H. So were that path's intermediates, and the reactants' complex and the deepest one where the potential binds them by over 34 kJ/mol, in one whole spin. That functional also gave the harmonic vibrations (by finite differences), the dipoles, the Mayer bond orders and the Hirshfeld charges, whose free atoms are spherical, spin-restricted Hartree–Fock ones.", "energies": "Single points on those structures in def2-TZVPD, with no counterpoise correction. ωB97M-V is the main method, and each molecule has the spin that is lowest in it. Open shells are unrestricted, and so is a singlet saddle, pair's complex or molecule with a partly filled d shell, where ωB97X-D3(BJ) finds that lower. Those states were tested for stability only in that functional, from which the others start. The d⁰ molecules of Cr, Ru and Os were tested too, unless a doubt says otherwise, but are taken as open shells only where all four functionals prefer that by 8 kJ/mol or more, since exact exchange favours it. Other singlet molecules are restricted and untested. r²SCAN has no exact exchange, and usually puts barriers too low. Spin–orbit coupling is left out, but for the levels of free O, OH and halogen atoms, which are from separate first-order PBE0 runs in our DFT code.", "CCSD(T)": "On restricted Hartree–Fock orbitals with a frozen core, in def2-TZVPP, plus MP2's change on going to def2-QZVPP. It isn't extrapolated to a complete basis. Transition metals' outer s and p shells, and the d shells of Ga to Br and In to I, are correlated in these valence bases with no counterpoise correction, which overbinds their saddles and complexes (by up to 26 kJ/mol, or 39%, in a few tests in MP2).", "thermal_terms": "Ideal gases at 1 bar, of rigid rotors with unscaled harmonic vibrations, each in one conformer. The entropy of modes under about 100 cm⁻¹ is damped by Grimme's formula. All the methods share these terms."}, "known_errors": ["Against measurements on small molecules, ωB97M-V missed three of our five marks. Its reaction enthalpies are off by 7 kJ/mol on average (8%) in 27 cases with no transition metal, which passed, and by 20 (24%) in 14 with one, which missed. Its 16 rates of abstraction are off threefold on average, which passed. Its 12 other rates are off twentyfold, and their changes between like cases by 106%, which missed. The worst are its only two of transition metals: Ti(NMe2)4 with NH3 is ten million times too slow, for no known reason, and Fe(CO)4 with H2, which changes spin, 20,000 times too fast. Its 20 activation energies are off by 7 kJ/mol (42%), which missed. In that order CCSD(T), which lacks that Ti case, is off by 6%, 16%, elevenfold, eightfold and 21%. Four more cases have no calculated rate. Nearly all the rates are of silanes and germanes, and none is of Mo, W, Ru, Rh or Ir, nor of an exchange between centres, a silylation, an addition to an oxo or a transfer of O.", "In 47 random cases with a rate, most of them small, a separate search from other random starts gave one over ten times higher in 1 (2%), by 300,000 times, and over ten times lower in 2.", "DFT refines only the potential's lowest saddle for a stage, unless that fails. "], "molecules": {"RuOF4": {"spin": "singlet", "other_spins_over_it_kJ_mol": {"triplet": {"ωB97M-V": 39.7, "PW6B95-D3(BJ)": 29.9, "PBE0-D3(BJ)": 22.1, "r²SCAN-D4": 12.0}}, "reacting_bonds": ["Ru–F 1.83 Å, order 0.83"], "charges_e": ["Ru +1.00"], "dipole_D": 2.36, "symmetry_number": 4}, "Si2H6": {"spin": "singlet", "reacting_bonds": ["Si–Si 2.33 Å, order 0.95"], "charges_e": ["Si +0.20"], "dipole_D": 0.0, "symmetry_number": 6}, "RuO(SiH3)F3": {"spin": "singlet", "reacting_bonds": ["Ru–Si 2.41 Å, order 0.81"], "charges_e": ["Ru +0.77"], "dipole_D": 4.02, "symmetry_number": 1}, "SiH3F": {"spin": "singlet", "reacting_bonds": ["Si–F 1.61 Å, order 1.06"], "charges_e": ["Si +0.43"], "dipole_D": 1.32, "symmetry_number": 3}}, "reaction_enthalpy_at_298_K_kJ_mol": {"ωB97M-V": -245.6, "PW6B95-D3(BJ)": -232.7, "PBE0-D3(BJ)": -215.8, "r²SCAN-D4": -196.6, "CCSD(T)": -244.1, "range": "49.0 kJ/mol, 22% of their mean size", "signs": "agree"}, "of_which_zero_point_kJ_mol": 1.9, "reaction_entropy_at_298_K_J_mol_K": 17.7, "ωB97M-V_reaction_free_energy_at_1_bar_kJ_mol": {"100 °C": -251.9, "200 °C": -253.3, "300 °C": -254.6, "400 °C": -255.8}, "paths": [{"whole_spin": "singlet", "tries": 240, "path": "None was found, which doesn't show that the reaction is slow."}], "doubts": ["Some of these results are doubtful; see the notes after them."], "notes_on_the_results": {"doubts": ["In ωB97X-D3(BJ) RuO(SiH3)F3 has a singlet form at least 126 kJ/mol lower, in which a new F–Si bond has formed, so it may not last."]}, "run_times": ["search over shapes, conformers and spins, with the learned potential OrbMol-v2, 4 runs (5 to 9 atoms): 13 to 29 s each on 4 vCPUs (AMD EPYC, Intel Xeon).", "ωB97X-D3(BJ) relaxations and vibrations, and single points in four functionals, in PySCF (6 atoms): 3,253 s on 16 vCPUs (AMD EPYC).", "ωB97X-D3(BJ) relaxations and vibrations, and single points in four functionals, in PySCF, 2 runs (5 to 8 atoms): 30 to 60 s each on 4 vCPUs (AMD EPYC).", "ωB97X-D3(BJ) relaxations and vibrations, and single points in four functionals, in PySCF (9 atoms): 770 s on 8 vCPUs (Intel Xeon).", "search for a reaction's path, with the learned potential OrbMol-v2, 2 runs (14 atoms): 464 to 757 s each on 16 vCPUs (AMD EPYC).", "CCSD(T) in a triple-zeta basis, and MP2 in that and a quadruple-zeta one, in PySCF (6 atoms): 455 s on 8 vCPUs (Intel Xeon).", "CCSD(T) in a triple-zeta basis, and MP2 in that and a quadruple-zeta one, in PySCF, 2 runs (5 to 8 atoms): 18 to 59 s each on 4 vCPUs (AMD EPYC).", "CCSD(T) in a triple-zeta basis, and MP2 in that and a quadruple-zeta one, in PySCF (9 atoms): 2,531 s on 16 vCPUs (AMD EPYC)."]}